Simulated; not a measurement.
{"formula": "Sr3Sc2IrO9", "space_group": "P-3m1", "property": "altermagnetism and spin splitting", "method": {"name": "r²SCAN", "program": "dft", "known_error": "Its classing of a given order agreed with a second analysis for all 137 antiferromagnets in our tests, so it is as sure as the calculated order and structure."}, "notes": ["These values belong to the calculated collinear order, which may well not be the real one, and another order would have others.", "The values leave out spin–orbit coupling.", "The remaining notes are on the crystal's structure and ground state.", "With spin–orbit coupling a gap in r²SCAN is usually too narrow, so it needn't be nearer the real one than the gap without.", "The magnetic orders were compared without spin–orbit coupling, which is strong on Ir, and can change which is lowest.", "r²SCAN can choose the wrong magnetic order, or give one to a crystal that really has none."], "caution": "The crystal's structure or ground state is in some doubt; see the notes after the results.", "values": {"is_altermagnet": false, "largest_spin_moment_within_a_sphere_μB": 1.12}, "structure": {"cell": {"a": 5.705, "c": 6.979}, "sites": [["Sr", "1a", 0, 0, 0], ["Sr", "2d", "1/3", "2/3", 0.3161], ["Sc", "2d", "1/3", "2/3", 0.8386], ["Ir", "1b", 0, 0, 0.5], ["O", "3e", 0.5, 0, 0], ["O", "6i", 0.1591, 0.8409, 0.6572]], "relaxed_in": "r²SCAN", "starting_structure": "a guess, made by putting other elements into another crystal's structure, and relaxing or resizing it with learned potentials"}, "ground_state": {"method": "r²SCAN", "program": "dft", "energy_above_hull_meV_per_atom": 0, "magnetic_order": "antiferromagnetic"}, "notes_on_the_results": {"notes": ["In the calculated order, spins are opposed in 2/3 of the Ir–Ir pairs at 5.70 Å and in none at 6.98 Å. The real crystal's pattern can be another.", "It isn't an altermagnet, since a translation takes one spin's atoms to the other's, which makes the two spins' bands the same at every k-point. None of the orders that were searched is one.", "The remaining notes are on the crystal's structure and ground state.", "Without a U, the gap in r²SCAN of a compound with moments on an open d shell can be several times too narrow."]}}